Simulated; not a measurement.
{"formula": "CmAsO4", "space_group": "I4_1/a", "property": "effective masses", "method": {"name": "r²SCAN without spin–orbit coupling or phonons, as the bare bands' conductivity masses, averaged over each edge's carriers at 300 K", "program": "The DFT code and BoltzTraP2 26.3.1"}, "notes": ["A carrier's mass is the harmonic mean over directions.", "The distance to the next band is the least at one k-point, among the states within 0.1 eV of the edge.", "The moments are held in their order, which a real crystal may have lost at 300 K. Another order, even of nearly the same energy, can halve or double a heavy mass.", "In reality an actinide's 5f bands are much changed by spin–orbit coupling and by correlation, which are left out, so the figures for any edge that is made of them are only a rough guide.", "Coordinates of k are in the reciprocal axes of the conventional cell.", "The remaining notes are on the crystal's structure and ground state.", "Nearly all the compounds of Cm from which the hull is built are copies of like elements' compounds, so a missing competing phase is likelier than usual.", "The gap in r²SCAN is typically 20 to 30% too narrow, by our tests.", "With spin–orbit coupling a gap in r²SCAN is usually too narrow, so it needn't be nearer the real one than the gap without.", "r²SCAN can choose the wrong magnetic order, or give one to a crystal that really has none."], "caution": "Some of these results are doubtful; see the notes after them.", "values": {"electron_mass_mₑ": 0.52, "electron_masses_by_direction_mₑ": {"in the ab plane": 0.53, "along c": 0.51}, "electron_density_of_states_mass_mₑ": 0.49, "effective_density_of_conduction_states_at_300_K_per_cm3": 8.7e+18, "conduction_bottom_at": "Γ", "distance_to_the_next_conduction_band_of_its_spin_eV": 0.64, "hole_mass_mₑ": 7.0, "hole_masses_by_direction_mₑ": {"in the ab plane": 7.2, "along c": 6.7}, "hole_density_of_states_mass_mₑ": 13, "effective_density_of_valence_states_at_300_K_per_cm3": 1.2e+21, "valence_top_at": "near k = (0.33, 0.11, 1)", "distance_to_the_next_valence_band_of_its_spin_eV": 0.05}, "structure": {"origin_choice": 2, "cell": {"a": 5.104, "c": 11.563}, "sites": [["Cm", "4a", 0, 0.25, 0.125], ["As", "4b", 0, 0.25, 0.625], ["O", "16f", 0.1377, 0.0036, 0.7026]], "relaxed_in": "r²SCAN", "starting_structure": "a guess, made by putting other elements into another crystal's structure, with its cell estimated from like compounds, by learned potentials and a fit to DFT's volumes"}, "ground_state": {"method": "r²SCAN", "program": "dft", "energy_above_hull_meV_per_atom": 0, "magnetic_order": "antiferromagnetic"}, "notes_on_the_results": {"on_the_method": {"known_error": "We have no test on magnets or on bands as narrow as its holes', whose masses depend strongly on the functional, and whose real carriers often hop as small polarons."}}, "run_times": {"this_property": ["r²SCAN single point with band energies, 5 runs (12 atoms, 256 k-points, spin-polarised): from 36 s (bands at 49 k-points) to 82 s (bands at 320 k-points) on 16 vCPUs, summing to 5.0 min.", "r²SCAN single point with band energies (12 atoms, 256 k-points, bands at 1 k-point, spin-polarised): 2.0 min on 4 vCPUs (Intel Xeon).", "BoltzTraP2, band interpolation and Boltzmann transport (12 atoms, 16 bands, 377 irreducible k-points): 10 s on 4 vCPUs (AMD EPYC).", "Together these used 89 vCPU-minutes."]}}